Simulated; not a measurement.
{"material": "Fm-3m PbSe(110) on Ia-3 Gd₂O₃(110)", "family": "junctions of semiconductors and insulators", "design": {"substrate": "Gd2O3", "film": "PbSe", "fit": 1}, "method": "One abrupt interface between two stoichiometric slabs in vacuum, at 0 K, with the film strained to the substrate. Indices are on the axes of each space group's standard setting. Each crystal was relaxed beforehand in r²SCAN+rVV10 in VASP. The learned potential PET-MAD ranked its faces and endings, and with D3 chose the arrangement, and but for magnetic metals and some other magnets set the film's thinning and inner displacements and each slab's far face, which DFT holds as they are. r²SCAN+rVV10 in our DFT code (PAW, 480 eV, dipole correction) relaxed up to 6 Å on each side of the interface, and the same atoms of each slab alone, for up to three pairs of endings. The values are those of the pair with the highest work of separation less the cost of its two cuts, which is the potential's less what the bare slabs gain in DFT. Band edges are those of the unstrained bulk crystals in HSE06, plus any spin–orbit shift, lined up by the atoms' potentials in each slab's middle, and followed to the interface along any field there. The spin–orbit shifts of PbSe are HSE06's own, on that build. They're how far the whole zone's edges move, against the mean potential, when the coupling is turned on. The spin–orbit shifts of Gd₂O₃ are from r²SCAN in VASP.", "check_against_measurements": {"summary": "The valence offsets were compared with published measurements on 103 pairs, whatever face was measured, and the conduction offsets on 40, many of them derived from measured gaps. They were 0.91 and 0.93 eV off (root mean square). Half of the valence offsets were within 0.38 eV, but 19 missed by over 1 eV, and the worst by 3.9 eV. Sorted afterwards, those with a face that is said to be made neutral by a partly filled plane, or with a warning of a field, did no better than predicting no change, and those with a gap of over 6 eV were about 1.2 eV off. The work and the dipole are unchecked. About a fifth of the library was added after this comparison: most of its magnets, ordered alloys and semimetals, every crystal of over 24 atoms, and those with Pr, Nd or a noble gas.", "properties": {"valence offset": {"bar": "missed, with a mean error in a change of 0.92 eV, against a bar of 0.35 and 1.76 for predicting no change", "least_change_taken_as_resolved": "0.95 eV"}, "conduction offset": {"bar": "missed, with a mean error in a change of 0.70 eV, against a bar of 0.35 and 1.42 for predicting no change", "least_change_taken_as_resolved": "0.95 eV"}}}, "known_limit": "Where our DFT code holds a lanthanide's 4f shell in the core, it uses pslibrary's PAW files with an added f projector. That projector was set by agreement with VASP, so a repeat in VASP isn't wholly independent. Our DFT code often warns that a k-mesh, which is shifted off Γ, lacks the crystal's symmetry. For 107 bulk crystals with that warning, the HSE06 gaps were within 0.1 eV of VASP's. Its effect on the slabs is untested.", "warnings": ["The 4f electrons of Gd are held in the core, as for a trivalent atom, by pslibrary's PAW files with an added f projector that was set by agreement with VASP.", "Only those faces of Gd₂O₃ that have small cells were tried, so it may have one of lower energy.", "Nothing tests how far the two crystals would react in time, or whether this interface could be grown. Other faces, endings or oxygen contents can give very different values."], "caution": "Some of these results are doubtful; see the notes after them.", "substrate": {"formula": "Gd2O3", "space_group": "Ia-3", "lattice_lengths_A": [10.717, 10.717, 10.717], "face": "(110)", "cells_in_the_ending": 1, "outer_planes_before_relaxing": "Gd₃O₃, GdO₃ at 0.4 Å, GdO₃ at 1.9 Å, Gd₃O₂ at 2.2 Å", "on_the_relaxed_bare_face": "each element's outermost atom lies at a depth of 0.0 Å for O and 0.0 Å for Gd", "hse06_gap_eV": 5.39, "r2scan_rvv10_gap_without_spin_orbit_coupling_eV": 4.34, "spin_orbit_coupling_included": true, "bare_ionisation_energy_eV": 5.69, "bare_electron_affinity_eV": 0.3}, "film": {"formula": "PbSe", "space_group": "Fm-3m", "lattice_lengths_A": [6.145, 6.145, 6.145], "face": "(110)", "cells_in_the_ending": 1, "outer_planes_before_relaxing": "PbSe, PbSe at 2.2 Å", "on_the_relaxed_bare_face": "each element's outermost atom lies at a depth of 0.0 Å for Se and 0.0 Å for Pb", "note": "The lattice lengths are the unstrained crystal's, and the bare levels the strained film's.", "hse06_gap_eV": 0.15, "r2scan_rvv10_gap_without_spin_orbit_coupling_eV": 0.57, "spin_orbit_coupling_included": true, "bare_ionisation_energy_eV": 4.61, "bare_electron_affinity_eV": 4.46}, "fit": "6 cells of PbSe(110) on 2 of Gd₂O₃(110), with [1-1-1] along [001], in 162.4 Å² and 332 atoms; the film is strained by +0.7% and +0.7% in the plane and −0.5% along its normal", "values": {"valence_offset_eV": 2.27, "conduction_offset_eV": -2.97, "work_of_separation_J_per_m2": 0.79, "shortest_distance_across_A": 2.25, "interface_dipole_eV": 1.2, "alignment": "straddling (type I), with the lower conduction edge in PbSe and the higher valence edge in PbSe"}, "standard_errors": {}, "definitions": {"valence_offset_eV": "The film's valence edge less the substrate's.", "conduction_offset_eV": "The film's conduction edge less the substrate's.", "work_of_separation_J_per_m2": "The energy to part the interface into two relaxed slabs, with the film still strained.", "shortest_distance_across_A": "The shortest distance between an atom of the substrate and one of the film.", "interface_dipole_eV": "How far joining raises the film's levels against the substrate's, from where a common vacuum level puts them."}, "search": ["the learned potential PET-MAD, with D3's dispersion, relaxed 32 placings of 2 pairs of endings, and has a work of separation of 0.78 J/m² for this one", "Gd₂O₃ ends, before relaxing and in one cell of its face, in Gd₃O₃, GdO₃ at 0.4 Å, GdO₃ at 1.9 Å, Gd₃O₂ at 2.2 Å", "PbSe ends, before relaxing and in one cell of its face, in PbSe, PbSe at 2.2 Å", "the potential has no spin, and was given Y in place of Gd"], "other_endings": ["in the same DFT with Gd₂O₃ ending in GdO₃, Gd₃O₂ at 0.4 Å, O at 0.6 Å, Gd₃O₃ at 2.1 Å, which ranks 0.05 J/m² behind: valence offset +2.62 eV, conduction offset −2.62 eV, dipole +1.33 eV and work of separation 0.74 J/m², with a bare ionisation energy of 5.89 eV for Gd₂O₃ and Pb–O nearest across (its joined cell's furthest atom, of Pb, moved 1.93 Å; less sure, for a rearranged joined cell)"], "bonding": "shortest distance across 2.25 Å (Pb–O, the film's atom first); contacts within 1.17 times their covalent radii and 0.7 Å of both atoms' shortest: Pb–O 2.5 per nm² at 2.25–2.35 Å, Se–Gd 4.9 per nm² at 3.04–3.40 Å, Pb–Gd 3.7 per nm² at 3.37–3.75 Å", "structure": {"cell_A": [[6.187, 8.75, 0.0], [-12.375, 8.75, 0.0], [0.0, 0.0, 56.0]], "symbols": "O Gd O O Gd Gd O O Gd O Gd O O O Gd Gd O O O Gd O Gd O O Gd Gd O O Gd O Gd O O O Gd Gd O O O Gd O Gd O O Gd Gd O O Gd O Gd O O O Gd Gd O O O Gd O Gd O O Gd Gd O O Gd O Gd O O O Gd Gd O O O Gd O Gd O O Gd Gd O O Gd O Gd O O O Gd Gd O O O Gd O Gd O O Gd Gd O O Gd O Gd O O O Gd Gd O O O Gd O Gd O O Gd Gd O O Gd O Gd O O O Gd Gd O O O Gd O Gd O O Gd Gd O O Gd O Gd O O O Gd Gd O O O Gd O Gd O O Gd Gd O O Gd O Gd O O O Gd Gd O O O Gd O Gd O O Gd Gd O O Gd O Gd O O O Gd Gd O O O Gd Pb Se Pb Se Pb Se Pb Se Pb Se Pb Se Pb Se Pb Se Pb Se Pb Se Pb Se Pb Se Pb Se Pb Se Pb Se Pb Se Pb Se Pb Se Pb Se Pb Se Pb Se Pb Se Pb Se Pb Se Pb Se Pb Se Pb Se Pb Se Pb Se Pb Se Pb Se Pb Se Pb Se Pb Se Pb Se Pb Se Pb Se Pb Se Pb Se Pb Se Pb Se Pb Se Pb Se Pb Se Pb Se Pb Se Pb Se Pb Se Pb Se Pb Se Pb Se Pb Se Pb Se Pb Se Pb Se Pb Se Pb Se Pb Se Pb Se Pb Se Pb Se Pb Se Pb Se Pb Se Pb Se Pb Se", "substrate_atoms": 200, "positions_from_the_learned_potential_A": [[0.88, 4.3, 7.44], [-8.03, 8.96, 7.64], [-8.52, 11.08, 7.5], [-5.66, 14.73, 7.67], [1.56, 2.26, 7.81], [4.66, 6.6, 7.83], [2.48, 7.08, 7.72], [-3.74, 10.77, 8.01], [-1.24, 4.23, 7.97], [-10.09, 8.77, 8.04], [1.75, 5.41, 9.13], [5.31, 7.93, 9.35], [-7.05, 9.6, 9.42], [-8.29, 14.04, 9.41], [-7.91, 11.79, 9.51], [-1.75, 7.35, 9.42], [-5.69, 12.17, 9.64], [2.13, 3.16, 9.71], [-0.47, 5.47, 9.66], [-4.81, 10.03, 9.74], [-0.74, 8.64, 11.06], [4.43, 6.73, 11.18], [2.1, 6.54, 11.14], [-0.47, 2.34, 11.31], [-1.54, 4.38, 11.4], [-7.74, 8.75, 11.41], [-5.71, 15.17, 11.46], [-8.28, 10.97, 11.63], [-10.62, 10.79, 11.62], [-5.44, 8.83, 11.71], [-1.35, 7.52, 13.0], [-5.7, 12.02, 13.07], [-8.27, 14.39, 13.08], [-0.49, 5.32, 13.16], [1.74, 5.74, 13.23], [-4.45, 10.12, 13.23], [2.08, 3.5, 13.3], [0.86, 7.94, 13.39], [-11.52, 9.57, 13.4], [-7.93, 12.17, 13.47], [3.95, 8.74, 14.81], [-4.83, 13.26, 14.89], [-2.35, 6.8, 14.9], [-8.54, 10.62, 15.03], [-7.73, 15.31, 15.13], [1.55, 2.19, 15.13], [-0.74, 2.5, 15.22], [2.35, 6.32, 15.35], [1.74, 8.61, 15.37], [-7.04, 13.13, 15.45], [-4.45, 9.71, 16.78], [2.24, 3.55, 16.86], [-0.86, 5.19, 16.87], [-11.36, 9.63, 16.95], [-1.74, 7.38, 17.02], [-7.93, 11.76, 17.02], [0.49, 7.81, 17.09], [5.18, 7.49, 17.18], [-6.68, 9.86, 17.19], [1.35, 5.61, 17.26], [-6.93, 13.05, 18.6], [1.35, 2.32, 18.68], [-4.1, 10.89, 18.69], [2.6, 6.7, 18.82], [-7.73, 8.75, 18.92], [-1.55, 4.38, 18.92], [-8.79, 10.8, 19.01], [-2.08, 6.61, 19.14], [-7.54, 15.18, 19.15], [0.74, 4.45, 19.24], [-7.54, 11.9, 20.51], [0.47, 7.66, 20.61], [-11.39, 10.02, 20.63], [-6.65, 9.7, 20.67], [-4.45, 10.12, 20.76], [1.76, 5.75, 20.74], [5.2, 7.88, 20.8], [-5.31, 12.33, 20.94], [-8.43, 13.93, 20.89], [-1.76, 7.79, 20.99], [0.88, 4.38, 22.32], [-7.91, 8.87, 22.38], [-8.6, 11.13, 22.33], [-5.38, 15.03, 22.54], [1.54, 2.21, 22.67], [-7.73, 15.25, 22.64], [2.38, 6.88, 22.69], [-3.82, 10.77, 22.87], [-1.33, 4.21, 22.88], [-10.12, 8.8, 23.01], [1.85, 5.3, 24.19], [5.38, 8.03, 23.99], [-6.83, 9.69, 24.08], [-8.28, 13.83, 24.21], [-7.98, 11.69, 24.36], [-1.79, 7.27, 24.4], [-5.7, 12.25, 24.49], [2.14, 3.15, 24.6], [-0.38, 5.49, 24.61], [-4.85, 10.05, 24.6], [-2.22, 13.05, 7.44], [1.25, 8.96, 7.64], [0.76, 11.08, 7.5], [-2.57, 5.98, 7.67], [-1.53, 11.01, 7.81], [-4.62, 6.6, 7.83], [-6.8, 7.08, 7.72], [-0.64, 2.02, 8.01], [-4.33, 12.98, 7.97], [-0.81, 8.77, 8.04], [-7.53, 5.41, 9.13], [-3.97, 7.93, 9.35], [2.23, 9.6, 9.42], [-5.19, 5.29, 9.41], [1.38, 11.79, 9.51], [-4.84, 16.1, 9.42], [-2.6, 3.42, 9.64], [-0.96, 11.91, 9.71], [-3.56, 14.22, 9.66], [-1.72, 1.28, 9.74], [-10.02, 8.64, 11.06], [-4.85, 6.73, 11.18], [-7.18, 6.54, 11.14], [-3.56, 11.09, 11.31], [-4.63, 13.13, 11.4], [1.54, 8.75, 11.41], [-2.62, 6.42, 11.46], [1.0, 10.97, 11.63], [-1.34, 10.79, 11.62], [3.84, 8.83, 11.71], [-10.63, 7.52, 13.0], [-2.6, 3.27, 13.07], [-5.18, 5.64, 13.08], [-3.58, 14.07, 13.16], [-7.54, 5.74, 13.23], [-1.35, 1.37, 13.23], [-1.01, 12.25, 13.3], [-8.43, 7.94, 13.39], [-2.24, 9.57, 13.4], [-4.83, 3.42, 13.47], [-5.33, 8.74, 14.81], [-1.74, 4.51, 14.89], [-5.45, 15.55, 14.9], [0.74, 10.62, 15.03], [-4.64, 6.56, 15.13], [-1.55, 10.94, 15.13], [-3.83, 11.25, 15.22], [-6.93, 6.32, 15.35], [-7.54, 8.61, 15.37], [-3.95, 4.38, 15.45], [-1.35, 0.96, 16.78], [-0.86, 12.3, 16.86], [-3.95, 13.94, 16.87], [-2.08, 9.63, 16.95], [-4.83, 16.13, 17.02], [1.35, 11.76, 17.02], [-8.79, 7.81, 17.09], [-4.1, 7.49, 17.18], [2.6, 9.86, 17.19], [-7.93, 5.61, 17.26], [-3.83, 4.3, 18.6], [-1.74, 11.07, 18.68], [-1.01, 2.14, 18.69], [-6.68, 6.7, 18.82], [1.55, 8.75, 18.92], [-4.64, 13.13, 18.92], [0.49, 10.8, 19.01], [-5.18, 15.36, 19.14], [-4.45, 6.43, 19.15], [-2.35, 13.2, 19.24], [-4.44, 3.16, 20.53], [-8.81, 7.65, 20.59], [-2.09, 9.98, 20.62], [2.62, 9.69, 20.69], [-1.36, 1.35, 20.76], [-7.52, 5.75, 20.77], [-4.09, 7.9, 20.84], [-2.23, 3.56, 20.94], [-5.32, 5.23, 20.93], [-11.04, 7.82, 20.95], [-2.19, 13.1, 22.37], [1.37, 8.87, 22.42], [0.72, 11.11, 22.34], [-2.37, 6.23, 22.61], [-1.53, 10.89, 22.68], [-4.71, 6.64, 22.71], [-6.98, 6.87, 22.75], [-0.75, 1.98, 22.89], [-4.4, 13.05, 22.84], [-0.86, 8.69, 23.06], [-1.27, 13.9, 24.24], [-3.83, 8.09, 24.37], [2.3, 9.68, 24.26], [-5.23, 5.09, 24.06], [1.33, 11.78, 24.37], [-4.92, 16.27, 24.35], [-2.44, 3.33, 24.71], [-0.87, 11.76, 24.54], [-3.55, 14.44, 24.71], [4.38, 9.82, 24.6], [-7.12, 7.51, 48.51], [-8.06, 10.13, 48.56], [-6.03, 10.97, 46.63], [-4.99, 8.03, 46.61], [-7.05, 7.27, 44.23], [-8.13, 10.34, 44.24], [-6.04, 10.99, 42.16], [-5.01, 8.08, 42.16], [-7.07, 7.35, 40.0], [-8.11, 10.27, 40.0], [-6.04, 10.99, 37.84], [-5.01, 8.08, 37.84], [-7.07, 7.35, 35.68], [-8.11, 10.27, 35.68], [-6.04, 10.99, 33.52], [-5.01, 8.08, 33.52], [-7.22, 7.37, 31.37], [-8.12, 10.27, 31.39], [-6.1, 11.05, 29.25], [-5.08, 8.06, 29.19], [-7.05, 7.36, 27.21], [-8.03, 10.43, 27.13], [-0.94, 3.13, 48.51], [-1.87, 5.76, 48.56], [0.15, 6.59, 46.63], [1.2, 3.65, 46.61], [-0.86, 2.9, 44.23], [-1.94, 5.96, 44.24], [0.14, 6.62, 42.16], [1.18, 3.7, 42.16], [-0.89, 2.97, 40.0], [-1.92, 5.89, 40.0], [0.14, 6.62, 37.84], [1.18, 3.7, 37.84], [-0.89, 2.97, 35.68], [-1.92, 5.89, 35.68], [0.14, 6.62, 33.52], [1.18, 3.7, 33.52], [-0.84, 2.96, 31.42], [-1.89, 5.88, 31.42], [0.23, 6.6, 29.22], [1.17, 3.73, 29.23], [-0.86, 3.93, 26.25], [-2.1, 6.14, 27.28], [-3.0, 8.97, 48.51], [-3.93, 11.59, 48.56], [-1.91, 12.43, 46.63], [-0.87, 9.49, 46.61], [-2.92, 8.73, 44.23], [-4.01, 11.79, 44.24], [-1.92, 12.45, 42.16], [-0.89, 9.54, 42.16], [-2.95, 8.81, 40.0], [-3.98, 11.72, 40.0], [-1.92, 12.45, 37.84], [-0.89, 9.54, 37.84], [-2.95, 8.81, 35.68], [-3.98, 11.72, 35.68], [-1.92, 12.45, 33.52], [-0.89, 9.54, 33.52], [-2.94, 8.81, 31.56], [-3.97, 11.72, 31.46], [-1.85, 12.58, 29.17], [-0.84, 9.55, 29.24], [-2.96, 8.81, 27.48], [-3.87, 11.51, 27.13], [3.19, 4.59, 48.51], [2.26, 7.22, 48.56], [4.28, 8.05, 46.63], [-7.05, 13.86, 46.61], [-9.11, 13.1, 44.23], [2.18, 7.42, 44.24], [4.27, 8.08, 42.16], [-7.07, 13.91, 42.16], [-9.14, 13.18, 40.0], [2.21, 7.35, 40.0], [4.27, 8.08, 37.84], [-7.07, 13.91, 37.84], [-9.14, 13.18, 35.68], [2.21, 7.35, 35.68], [4.27, 8.08, 33.52], [-7.07, 13.91, 33.52], [-9.13, 13.2, 31.33], [2.25, 7.38, 31.36], [4.45, 8.11, 28.81], [-7.09, 13.91, 29.2], [-9.16, 13.1, 27.38], [2.12, 7.28, 26.92], [1.13, 10.43, 48.51], [-5.99, 4.3, 48.56], [-3.97, 5.13, 46.63], [-2.93, 2.2, 46.61], [1.2, 10.19, 44.23], [-6.07, 4.5, 44.24], [-3.98, 5.16, 42.16], [-2.95, 2.24, 42.16], [1.18, 10.27, 40.0], [-6.04, 4.43, 40.0], [-3.98, 5.16, 37.84], [-2.95, 2.24, 37.84], [1.18, 10.27, 35.68], [-6.04, 4.43, 35.68], [-3.98, 5.16, 33.52], [-2.95, 2.24, 33.52], [1.31, 10.25, 31.35], [-6.07, 4.44, 31.42], [-4.07, 5.04, 29.19], [3.14, 10.9, 28.95], [1.18, 9.93, 27.18], [-6.09, 4.57, 27.18], [-5.06, 14.8, 48.51], [-12.18, 8.68, 48.56], [-10.16, 9.51, 46.63], [-9.12, 6.57, 46.61], [-4.98, 14.56, 44.23], [-12.26, 8.88, 44.24], [-10.17, 9.54, 42.16], [-9.14, 6.62, 42.16], [-5.01, 14.64, 40.0], [-12.23, 8.81, 40.0], [-10.17, 9.54, 37.84], [-9.14, 6.62, 37.84], [-5.01, 14.64, 35.68], [-12.23, 8.81, 35.68], [-10.17, 9.54, 33.52], [-9.14, 6.62, 33.52], [-5.08, 14.65, 31.4], [-12.25, 8.8, 31.33], [-10.29, 9.55, 28.93], [-9.06, 6.69, 29.04], [-5.2, 13.65, 26.19], [-12.17, 9.01, 26.8]], "relaxed_positions_A": [[0.88, 4.3, 7.44], [-8.03, 8.96, 7.64], [-8.52, 11.08, 7.5], [-5.66, 14.73, 7.67], [1.56, 2.26, 7.81], [4.66, 6.6, 7.83], [2.48, 7.08, 7.72], [-3.74, 10.77, 8.01], [-1.24, 4.23, 7.97], [-10.09, 8.77, 8.04], [1.75, 5.41, 9.13], [5.31, 7.93, 9.35], [-7.05, 9.6, 9.42], [-8.29, 14.04, 9.41], [-7.91, 11.79, 9.51], [-1.75, 7.35, 9.42], [-5.69, 12.17, 9.64], [2.13, 3.16, 9.71], [-0.47, 5.47, 9.66], [-4.81, 10.03, 9.74], [-0.74, 8.64, 11.06], [4.43, 6.73, 11.18], [2.1, 6.54, 11.14], [-0.47, 2.34, 11.31], [-1.54, 4.38, 11.4], [-7.74, 8.75, 11.41], [-5.71, 15.17, 11.46], [-8.28, 10.97, 11.63], [-10.62, 10.79, 11.62], [-5.44, 8.83, 11.71], [-1.35, 7.52, 13.0], [-5.7, 12.02, 13.07], [-8.27, 14.39, 13.08], [-0.49, 5.32, 13.16], [1.74, 5.74, 13.23], [-4.45, 10.12, 13.23], [2.08, 3.5, 13.3], [0.86, 7.94, 13.39], [-11.52, 9.57, 13.4], [-7.93, 12.17, 13.47], [3.95, 8.74, 14.81], [-4.83, 13.26, 14.89], [-2.35, 6.8, 14.9], [-8.54, 10.62, 15.03], [-7.73, 15.31, 15.13], [1.55, 2.19, 15.13], [-0.74, 2.5, 15.22], [2.35, 6.32, 15.35], [1.74, 8.61, 15.37], [-7.04, 13.13, 15.45], [-4.45, 9.71, 16.78], [2.24, 3.55, 16.86], [-0.86, 5.19, 16.87], [-11.36, 9.63, 16.95], [-1.74, 7.38, 17.02], [-7.93, 11.76, 17.02], [0.49, 7.81, 17.09], [5.18, 7.49, 17.18], [-6.68, 9.86, 17.19], [1.35, 5.61, 17.26], [-6.93, 13.05, 18.6], [1.35, 2.32, 18.68], [-4.1, 10.89, 18.69], [2.6, 6.7, 18.82], [-7.73, 8.75, 18.92], [-1.55, 4.38, 18.92], [-8.79, 10.8, 19.01], [-2.08, 6.61, 19.14], [-7.54, 15.18, 19.15], [0.74, 4.45, 19.24], [-7.53, 11.89, 20.56], [0.48, 7.65, 20.65], [-11.37, 10.03, 20.67], [-6.65, 9.69, 20.71], [-4.43, 10.13, 20.81], [1.75, 5.75, 20.8], [5.2, 7.87, 20.84], [-5.31, 12.34, 20.99], [-8.44, 13.93, 20.92], [-1.75, 7.78, 21.05], [0.86, 4.4, 22.42], [-7.9, 8.87, 22.44], [-8.58, 11.15, 22.42], [-5.37, 15.05, 22.63], [1.53, 2.23, 22.74], [-7.72, 15.24, 22.71], [2.39, 6.87, 22.76], [-3.84, 10.75, 22.95], [-1.35, 4.21, 22.98], [-10.11, 8.8, 23.07], [1.85, 5.33, 24.32], [5.41, 8.05, 24.05], [-6.82, 9.65, 24.19], [-8.26, 13.84, 24.33], [-7.99, 11.66, 24.51], [-1.77, 7.29, 24.53], [-5.71, 12.24, 24.61], [2.11, 3.15, 24.71], [-0.4, 5.48, 24.73], [-4.84, 10.05, 24.76], [-2.22, 13.05, 7.44], [1.25, 8.96, 7.64], [0.76, 11.08, 7.5], [-2.57, 5.98, 7.67], [-1.53, 11.01, 7.81], [-4.62, 6.6, 7.83], [-6.8, 7.08, 7.72], [-0.64, 2.02, 8.01], [-4.33, 12.98, 7.97], [-0.81, 8.77, 8.04], [-7.53, 5.41, 9.13], [-3.97, 7.93, 9.35], [2.23, 9.6, 9.42], [-5.19, 5.29, 9.41], [1.38, 11.79, 9.51], [-4.84, 16.1, 9.42], [-2.6, 3.42, 9.64], [-0.96, 11.91, 9.71], [-3.56, 14.22, 9.66], [-1.72, 1.28, 9.74], [-10.02, 8.64, 11.06], [-4.85, 6.73, 11.18], [-7.18, 6.54, 11.14], [-3.56, 11.09, 11.31], [-4.63, 13.13, 11.4], [1.54, 8.75, 11.41], [-2.62, 6.42, 11.46], [1.0, 10.97, 11.63], [-1.34, 10.79, 11.62], [3.84, 8.83, 11.71], [-10.63, 7.52, 13.0], [-2.6, 3.27, 13.07], [-5.18, 5.64, 13.08], [-3.58, 14.07, 13.16], [-7.54, 5.74, 13.23], [-1.35, 1.37, 13.23], [-1.01, 12.25, 13.3], [-8.43, 7.94, 13.39], [-2.24, 9.57, 13.4], [-4.83, 3.42, 13.47], [-5.33, 8.74, 14.81], [-1.74, 4.51, 14.89], [-5.45, 15.55, 14.9], [0.74, 10.62, 15.03], [-4.64, 6.56, 15.13], [-1.55, 10.94, 15.13], [-3.83, 11.25, 15.22], [-6.93, 6.32, 15.35], [-7.54, 8.61, 15.37], [-3.95, 4.38, 15.45], [-1.35, 0.96, 16.78], [-0.86, 12.3, 16.86], [-3.95, 13.94, 16.87], [-2.08, 9.63, 16.95], [-4.83, 16.13, 17.02], [1.35, 11.76, 17.02], [-8.79, 7.81, 17.09], [-4.1, 7.49, 17.18], [2.6, 9.86, 17.19], [-7.93, 5.61, 17.26], [-3.83, 4.3, 18.6], [-1.74, 11.07, 18.68], [-1.01, 2.14, 18.69], [-6.68, 6.7, 18.82], [1.55, 8.75, 18.92], [-4.64, 13.13, 18.92], [0.49, 10.8, 19.01], [-5.18, 15.36, 19.14], [-4.45, 6.43, 19.15], [-2.35, 13.2, 19.24], [-4.45, 3.17, 20.58], [-8.8, 7.64, 20.63], [-2.07, 9.99, 20.66], [2.61, 9.7, 20.73], [-1.36, 1.36, 20.82], [-7.52, 5.74, 20.83], [-4.08, 7.89, 20.87], [-2.23, 3.58, 20.98], [-5.32, 5.24, 20.97], [-11.03, 7.82, 21.02], [-2.19, 13.1, 22.47], [1.39, 8.88, 22.49], [0.75, 11.14, 22.45], [-2.37, 6.26, 22.7], [-1.52, 10.89, 22.76], [-4.71, 6.67, 22.79], [-6.99, 6.85, 22.83], [-0.78, 1.98, 22.97], [-4.41, 13.04, 22.94], [-0.83, 8.69, 23.13], [-1.29, 13.92, 24.38], [-3.84, 8.06, 24.46], [2.31, 9.65, 24.38], [-5.23, 5.08, 24.14], [1.34, 11.77, 24.55], [-4.9, 16.29, 24.48], [-2.43, 3.34, 24.84], [-0.91, 11.75, 24.68], [-3.59, 14.42, 24.84], [4.41, 9.82, 24.77], [-7.14, 7.52, 48.65], [-8.07, 10.15, 48.7], [-6.05, 10.98, 46.76], [-5.01, 8.05, 46.74], [-7.06, 7.29, 44.37], [-8.15, 10.35, 44.37], [-6.06, 11.01, 42.3], [-5.03, 8.09, 42.3], [-7.09, 7.37, 40.14], [-8.12, 10.28, 40.14], [-6.06, 11.01, 37.98], [-5.03, 8.09, 37.98], [-7.09, 7.37, 35.81], [-8.12, 10.28, 35.81], [-6.06, 11.01, 33.65], [-5.03, 8.09, 33.65], [-7.21, 7.36, 31.53], [-8.14, 10.27, 31.53], [-6.09, 11.05, 29.4], [-5.05, 8.09, 29.35], [-7.02, 7.36, 27.39], [-8.04, 10.39, 27.27], [-0.95, 3.15, 48.65], [-1.88, 5.77, 48.7], [0.14, 6.61, 46.76], [1.18, 3.67, 46.74], [-0.88, 2.91, 44.37], [-1.96, 5.98, 44.37], [0.13, 6.64, 42.3], [1.16, 3.72, 42.3], [-0.9, 2.99, 40.14], [-1.94, 5.91, 40.14], [0.13, 6.64, 37.98], [1.16, 3.72, 37.98], [-0.9, 2.99, 35.81], [-1.94, 5.91, 35.81], [0.13, 6.64, 33.65], [1.16, 3.72, 33.65], [-0.85, 2.92, 31.55], [-1.94, 5.94, 31.56], [0.2, 6.57, 29.37], [1.16, 3.73, 29.38], [-0.83, 3.93, 26.37], [-2.12, 6.11, 27.42], [-3.02, 8.98, 48.65], [-3.95, 11.61, 48.7], [-1.92, 12.44, 46.76], [-0.88, 9.5, 46.74], [-2.94, 8.75, 44.37], [-4.02, 11.81, 44.37], [-1.94, 12.47, 42.3], [-0.9, 9.55, 42.3], [-2.97, 8.82, 40.14], [-4.0, 11.74, 40.14], [-1.94, 12.47, 37.98], [-0.9, 9.55, 37.98], [-2.97, 8.82, 35.81], [-4.0, 11.74, 35.81], [-1.94, 12.47, 33.65], [-0.9, 9.55, 33.65], [-2.94, 8.76, 31.68], [-4.01, 11.79, 31.57], [-1.86, 12.59, 29.31], [-0.87, 9.55, 29.4], [-2.94, 8.81, 27.6], [-3.89, 11.52, 27.3], [3.17, 4.61, 48.65], [2.24, 7.23, 48.7], [4.26, 8.07, 46.76], [-7.07, 13.88, 46.74], [-9.13, 13.12, 44.37], [2.16, 7.44, 44.37], [4.25, 8.09, 42.3], [-7.09, 13.93, 42.3], [-9.15, 13.2, 40.14], [2.19, 7.37, 40.14], [4.25, 8.09, 37.98], [-7.09, 13.93, 37.98], [-9.15, 13.2, 35.81], [2.19, 7.37, 35.81], [4.25, 8.09, 33.65], [-7.09, 13.93, 33.65], [-9.14, 13.2, 31.49], [2.22, 7.4, 31.51], [4.42, 8.09, 29.0], [-7.12, 13.91, 29.34], [-9.17, 13.09, 27.53], [2.08, 7.26, 27.06], [1.11, 10.44, 48.65], [-6.01, 4.32, 48.7], [-3.99, 5.15, 46.76], [-2.94, 2.21, 46.74], [1.19, 10.2, 44.37], [-6.08, 4.52, 44.37], [-4.0, 5.18, 42.3], [-2.97, 2.26, 42.3], [1.16, 10.28, 40.14], [-6.06, 4.45, 40.14], [-4.0, 5.18, 37.98], [-2.97, 2.26, 37.98], [1.16, 10.28, 35.81], [-6.06, 4.45, 35.81], [-4.0, 5.18, 33.65], [-2.97, 2.26, 33.65], [1.29, 10.24, 31.51], [-6.09, 4.46, 31.56], [-4.07, 5.0, 29.33], [3.12, 10.9, 29.09], [1.13, 9.91, 27.35], [-6.09, 4.58, 27.3], [-5.08, 14.82, 48.65], [-12.2, 8.69, 48.7], [-10.17, 9.53, 46.76], [-9.13, 6.59, 46.74], [-5.0, 14.58, 44.37], [-12.27, 8.89, 44.37], [-10.18, 9.55, 42.3], [-9.15, 6.64, 42.3], [-5.03, 14.66, 40.14], [-12.25, 8.82, 40.14], [-10.18, 9.55, 37.98], [-9.15, 6.64, 37.98], [-5.03, 14.66, 35.81], [-12.25, 8.82, 35.81], [-10.18, 9.55, 33.65], [-9.15, 6.64, 33.65], [-5.05, 14.6, 31.55], [-12.29, 8.85, 31.45], [-10.28, 9.55, 29.09], [-9.08, 6.7, 29.19], [-5.25, 13.65, 26.31], [-12.2, 8.97, 26.98]], "largest_force_eV_per_A": 0.045}, "notes_on_the_results": {"warnings": ["Spin–orbit coupling may close or invert PbSe's gap, so its edges may be out by a few tenths of an eV.", "The joined cell has rearranged, moving an atom of Pb in PbSe by 1.3 Å, and another search could end elsewhere.", "The crystals have begun to react or mix, and the values include that. These atoms have lost at least half of their shortest bonds to their own crystal, and are bonded to the other: 1 Pb of PbSe (from Se to O).", "The comparison with measurements had no search of the whole zone, and took every spin–orbit shift from r²SCAN, so it doesn't test how the edges of PbSe are found here."]}, "run_times": ["structure search with the learned potential PET-MAD and D3 (332 atoms): 854 s on 16 vCPUs (Intel Xeon).", "r²SCAN+rVV10 potentials and edges of a bulk crystal in our DFT code (40 atoms): 15 s on 16 vCPUs (AMD EPYC).", "HSE06 band edges of a bulk crystal in our DFT code (40 atoms): 206 s on 60 vCPUs (AMD EPYC).", "r²SCAN+rVV10 potentials and edges of a bulk crystal in our DFT code (2 atoms): 4 s on 16 vCPUs (AMD EPYC).", "HSE06 band edges of a bulk crystal in our DFT code (2 atoms): 6 s on 16 vCPUs (AMD EPYC).", "r²SCAN+rVV10 relaxation of a slab in our DFT code, 5 runs (332 atoms): 4,112 to 7,389 s each on 60 vCPUs (AMD EPYC, Intel Xeon).", "r²SCAN+rVV10 single point of a slab in our DFT code, 2 runs (332 atoms): 2,561 to 3,486 s each on 60 vCPUs (Intel Xeon).", "r²SCAN+rVV10 relaxation of a slab in our DFT code, 2 runs (200 atoms): 2,866 to 2,868 s each on 16 vCPUs (Intel Xeon).", "r²SCAN+rVV10 single point of a slab in our DFT code, 2 runs (200 atoms): 609 to 789 s each on 16 vCPUs (Intel Xeon).", "r²SCAN+rVV10 relaxation of a slab in our DFT code (132 atoms): 319 s on 16 vCPUs (Intel Xeon).", "r²SCAN+rVV10 single point of a slab in our DFT code (132 atoms): 120 s on 16 vCPUs (AMD EPYC).", "HSE06 band edges of Gd₂O₃, at listed points and over the zone, in our DFT code (40 atoms): 57 s on 16 vCPUs (Intel Xeon).", "HSE06 band edges of PbSe, at listed points and over the zone, in our DFT code (2 atoms): 9 s on 16 vCPUs (Intel Xeon).", "HSE06 band edges of PbSe over the zone, without and with spin–orbit coupling, each started from r²SCAN, in our DFT code (2 atoms): 41 s on 16 vCPUs (Intel Xeon)."]}